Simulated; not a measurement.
{"formula": "P2TeS6", "space_group": "R3", "property": "band gap", "method": {"name": "HSE06, without phonons or spin–orbit coupling, but for the values that name the coupling", "program": "dft", "known_error": "In our tests on 150 semiconductors to which it gave 1 to 4 eV, HSE06 missed the measured gap by 0.3 eV on average, and was up to about 1 eV too narrow in ionic ones."}, "notes": ["HSE06's band edges were sought on its k-mesh, at points where the ground state's bands lie at or near their edges, and where its own levels pointed to a narrower gap. So a place that symmetry doesn't fix is usually taken from those bands, and is only rough.", "The change that spin–orbit coupling makes to the gap is from HSE06 made self-consistent with it.", "In our tests on 16 gaps under 4 eV, HSE06 with the coupling was 0.2 eV narrower than measured on average, and it can be 1 eV narrower in an ionic crystal.", "Coordinates of k are in the reciprocal axes of the conventional cell."], "structure": {"cell": {"a": 6.141, "c": 19.541}, "sites": [["P", "3a", 0, 0, 0], ["P", "3a", 0, 0, 0.1136], ["Te", "3a", 0, 0, 0.3896], ["S", "9b", 0, 0.6828, 0.1427], ["S", "9b", -0.0084, 0.3126, 0.9712]], "relaxed_in": "r²SCAN+rVV10", "starting_structure": "a guess, made by putting other elements into another crystal's structure, and relaxing or resizing it with learned potentials"}, "values": {"band_gap_eV": 1.99, "gap_type": "indirect", "valence_top_at": "near k = (0.1, −0.01, 1.48)", "conduction_bottom_at": "near k = (0.28, 0.24, 0.46)", "least_direct_gap_eV": 2.4, "least_direct_gap_at": "near k = (0.05, 0.22, 0.95)", "band_gap_with_spin_orbit_eV": 1.79, "least_direct_gap_with_spin_orbit_eV": 2.15}, "ground_state": {"method": "r²SCAN+rVV10", "program": "dft", "energy_above_hull_meV_per_atom": 0, "band_gap_eV": 1.6, "band_gap_with_spin_orbit_eV": 1.43, "magnetic_order": "none"}, "run_times": {"this_property": ["HSE06 single point with band energies, 2 runs (9 atoms): 25 s (4×4×4 k-mesh, bands at 3 k-points) and 27 s (25 k-points, bands at 5 k-points) on 16 vCPUs (AMD EPYC).", "HSE06+SOC single point with band energies (9 atoms, 25 k-points, bands at 5 k-points): 2.5 min on 16 vCPUs (AMD EPYC).", "Together these used 53 vCPU-minutes."]}}